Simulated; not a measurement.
{"subject": "Segregation of Pt to the Σ5 (210)[001] symmetric tilt boundary of Rh (fcc)", "series": ["Guests at the Σ5 (210)[001] symmetric tilt boundary of Rh (fcc), in which the guest changes", "Pt at the grain boundaries of Rh (fcc), in which the boundary changes", "Pt at the Σ5 (210)[001] symmetric tilt boundary of fcc metals, in which the host changes"], "method": "Plane-wave PAW r²SCAN, at a cutoff of 570 eV, with no spin–orbit coupling, zero-point energy or entropy. The periodic cell has 150 sites and one guest for every 0.81 nm² of the boundary, 8.5 Å from its images. Its size is fixed, and its second boundary, whose atoms are held, is 13.1 Å away. The learned potential PET-MAD proposed forms at the boundary from 24 starts. r²SCAN relaxed 7 of those forms, mostly the likeliest to be lowest. The perfect crystal, in a cell of 108 sites, was searched likewise. The starts had the guest both on sites and in holes, and an atom that it replaces goes to the perfect crystal. A guest beside a vacancy wasn't tried, and a large one may lie lower there. Relaxations ran to 0.015 eV/Å, looser than the program's default, on 5 k-points with a Gaussian smearing of 0.25 eV. Each energy is a single point on 25 k-points, at a smearing of 0.15 eV, with a search for lower electronic states, extrapolated to no smearing. In those the program solves a few k-points and interpolates to the rest, which isn't its default, and the search's trials take a coarser mesh. The other cells' meshes are about as dense. The other methods are such single points on r²SCAN's lowest structures, scaled to their own volume of Rh: PBEsol (360 eV, lengths × 0.9943) and RPBE (360 eV, lengths × 1.0142). Neighbours are an element's atoms up to 1.25 times as far as its nearest. A segregation energy is a form's energy less that of the guest's lowest form in the perfect crystal, so a negative one means that the boundary binds it. Whether the guest would dissolve or precipitate isn't tested.", "known_errors": "In our tests on 14 cases in metals, twice the area moved the lowest segregation energy by 0.04 eV on average (6% of the mean size, and at most 0.20 eV), and the change in the work of separation by 0.05 eV on average (5% of the mean size, and at most 0.39 eV). Harder searches on other potentials found a form over 0.05 eV lower, in the bulk or at the boundary, in none of 40 random cases, and on the faces in 1 of 40.", "lab_check": "This sort missed its lab check, of segregation energies in metals. Differences between guests' enthalpies in one metal were off by 0.43 eV, or 139% of their measured size. The median of three of our higher-energy boundaries stood for a polycrystal. Ours is the lowest site's energy at 0 K, while a measurement is made hot, and averages over many sites.", "clean_boundary": {"method": "r²SCAN", "crystal": "fcc", "sigma": 5, "disorientation_deg": 36.87, "energy_J_m2": 1.457, "excess_volume_A": 0.38, "work_of_separation_J_m2": 4.15, "roomiest_hole_radius_A": 2.2, "roomiest_hole_radius_in_the_bulk_A": 1.9, "repeat_in_coincidence_cells": 1, "found_by": "A search of 1,798 trials on interatomic potentials, ranked by the learned PET-MAD, varied the grains' slide, the boundary's number of atoms and its repeat, at the crystal's composition. r²SCAN relaxed the lowest candidates, and this is the lowest of those that ended soundly, or the simplest that ties with it."}, "in_the_perfect_crystal": [{"form": "in place of Rh", "r²SCAN": {"site_without_the_guest": {"neighbours": "12 Rh at a mean 2.69 Å", "Voronoi_volume_A3": 13.7}, "guest_to_neighbours_A": {"Rh": [2.71, 2.71, 2.71, 2.71, 2.71, 2.71, 2.71, 2.71, 2.71, 2.71, 2.71, 2.71]}, "guest_Voronoi_volume_A3": 14.0, "largest_move_of_the_host_A": 0.02, "guest_Bader_charge_e": -0.32}}], "at_the_boundary": [{"form": "in place of Rh, on the plane (the roomiest site)", "such_places_per_nm2": 6.19, "r²SCAN": {"site_without_the_guest": {"neighbours": "12 Rh at a mean 2.81 Å", "Voronoi_volume_A3": 16.2}, "guest_to_neighbours_A": {"Rh": [2.78, 2.78, 2.79, 2.79, 2.8, 2.8, 2.81, 2.83, 2.83, 2.85, 2.87, 2.89]}, "guest_Voronoi_volume_A3": 16.4, "largest_move_of_the_host_A": 0.02, "guest_Bader_charge_e": -0.35, "segregation_energy_eV": -0.29}}, {"form": "in place of Rh, 1.9 Å from the plane", "such_places_per_nm2": 6.19, "r²SCAN": {"site_without_the_guest": {"neighbours": "11 Rh at a mean 2.70 Å", "Voronoi_volume_A3": 15.0}, "guest_to_neighbours_A": {"Rh": [2.64, 2.66, 2.66, 2.73, 2.73, 2.73, 2.77, 2.77, 2.77, 2.77, 2.78]}, "guest_Voronoi_volume_A3": 15.4, "largest_move_of_the_host_A": 0.04, "guest_Bader_charge_e": -0.31, "segregation_energy_eV": -0.13}}, {"form": "in place of Rh, 1.8 Å from the plane", "such_places_per_nm2": 6.19, "r²SCAN": {"site_without_the_guest": {"neighbours": "11 Rh at a mean 2.71 Å", "Voronoi_volume_A3": 15.0}, "guest_to_neighbours_A": {"Rh": [2.63, 2.67, 2.67, 2.73, 2.73, 2.73, 2.77, 2.78, 2.78, 2.78, 2.79]}, "guest_Voronoi_volume_A3": 15.4, "largest_move_of_the_host_A": 0.06, "guest_Bader_charge_e": -0.31, "segregation_energy_eV": -0.12}}, {"form": "in place of Rh, 2.8 Å from the plane", "such_places_per_nm2": 6.19, "r²SCAN": {"site_without_the_guest": {"neighbours": "12 Rh at a mean 2.69 Å", "Voronoi_volume_A3": 13.8}, "guest_to_neighbours_A": {"Rh": [2.62, 2.62, 2.69, 2.69, 2.69, 2.72, 2.72, 2.72, 2.73, 2.74, 2.74, 2.9]}, "guest_Voronoi_volume_A3": 14.1, "largest_move_of_the_host_A": 0.04, "guest_Bader_charge_e": -0.31, "segregation_energy_eV": -0.01}}, {"form": "in place of Rh, 3.7 Å from the plane", "such_places_per_nm2": 6.19, "r²SCAN": {"site_without_the_guest": {"neighbours": "12 Rh at a mean 2.69 Å", "Voronoi_volume_A3": 13.7}, "guest_to_neighbours_A": {"Rh": [2.62, 2.68, 2.68, 2.69, 2.69, 2.69, 2.7, 2.7, 2.73, 2.73, 2.76, 2.76]}, "guest_Voronoi_volume_A3": 14.0, "largest_move_of_the_host_A": 0.03, "guest_Bader_charge_e": -0.32, "segregation_energy_eV": 0.0}}, {"form": "in place of Rh, 2.7 Å from the plane (the tightest site)", "such_places_per_nm2": 6.19, "r²SCAN": {"site_without_the_guest": {"neighbours": "12 Rh at a mean 2.69 Å", "Voronoi_volume_A3": 13.7}, "guest_to_neighbours_A": {"Rh": [2.61, 2.61, 2.69, 2.69, 2.69, 2.72, 2.72, 2.72, 2.73, 2.73, 2.74, 2.88]}, "guest_Voronoi_volume_A3": 14.1, "largest_move_of_the_host_A": 0.05, "guest_Bader_charge_e": -0.31, "segregation_energy_eV": 0.0}}], "lowest_form": {"segregation_energy_eV": {"r²SCAN": -0.29, "PBEsol": -0.28, "RPBE": -0.25}, "agreement": "The methods agree on the sign. In r²SCAN, PBEsol and RPBE the boundary binds the guest. They span 0.04 eV, or 14% of the largest."}, "cohesion": {"method": "The cell is parted at the weakest cut that was found for the clean boundary (others may be as weak) by 13 Å of vacuum, with a dipole correction, and relaxed. The change in the work of separation is the guest's energy on the faces less that in its lowest form at the boundary (Rice and Wang's measure), so a positive one strengthens it and a negative one embrittles it. This is ideal brittle parting, with no plasticity, and it matters only as far as the guest gathers there. r²SCAN relaxed 4 of the potential's forms on the faces.", "lab_check": "This sort passed its lab check, of the sign of a guest's effect on cohesion in metals. Most of those measurements are loose, and the size of the change is unchecked.", "doubts": ["Some of these results are doubtful; see the notes after them."], "with_the_guest_in_its_lowest_form_on_or_just_under_either_face": {"form": "0.8 Å beyond the outermost plane of a face, with one Rh site left empty on the other face", "r²SCAN": {"site_without_the_guest": {"neighbours": "6 Rh at a mean 2.62 Å"}, "guest_to_neighbours_A": {"Rh": [2.59, 2.64, 2.64, 2.66, 2.66, 2.68]}, "largest_move_of_the_host_A": 0.1, "guest_Bader_charge_e": -0.37, "change_in_work_function_eV": 0.22, "segregation_energy_eV": -0.39}, "change_in_work_of_separation_eV_per_guest": {"r²SCAN": -0.1, "PBEsol": -0.12, "RPBE": -0.18}, "at_this_coverage": {"r²SCAN": {"J_m2": -0.02, "percent_of_the_clean_work": -0.5}}, "agreement": "The methods agree on the sign. In r²SCAN, PBEsol and RPBE it lowers the work of separation of the boundary. They span 0.08 eV, or 44% of the largest."}, "with_the_guest_left_where_that_cut_finds_it": "the same form", "notes_on_the_results": {"doubts": ["In r²SCAN, on the faces, the cell without the guest is magnetic, which may be an artefact."]}}, "structure": {"about": "The lowest form at the boundary, relaxed in r²SCAN, in Å, from the guest outwards. The boundary is normal to z.", "cell": [[9.502, -4.249, 0.0], [0.0, 8.498, 0.0], [0.0, 0.0, 26.248]], "atoms": "Pt 0.00 0.00 0.00; Rh 1.91 -0.82 -1.85; Rh -1.91 -0.82 -1.85; Rh 1.91 -0.86 1.84; Rh -1.91 -0.86 1.84; Rh 1.91 1.67 1.19; Rh -1.91 1.67 1.19; Rh 0.00 -2.55 -1.19; Rh 1.91 1.72 -1.19; Rh -1.91 1.72 -1.19; Rh 0.00 -2.59 1.19; Rh 0.00 0.85 2.75; Rh 0.00 0.89 -2.75; Rh -3.81 0.00 0.00; Rh 3.81 0.00 0.00; Rh 0.00 3.39 1.83; Rh 0.00 3.44 -1.83; Rh 0.00 -1.64 -3.62; Rh 0.00 -1.69 3.62; Rh -1.90 4.25 0.00; Rh 1.90 -4.25 0.00; Rh 3.80 -2.54 -1.18; Rh -3.80 -2.54 -1.18; Rh 1.90 -3.36 -2.74; Rh -1.90 -3.36 -2.74; Rh 3.80 -2.59 1.19; Rh 3.80 0.84 2.74; Rh -3.80 0.84 2.74; Rh 1.90 -3.41 2.73; Rh 3.80 0.89 -2.74; Rh -3.80 0.89 -2.74; Rh 1.90 0.00 4.42; Rh -1.90 0.00 4.42; Rh 1.90 0.05 -4.42; Rh -1.90 0.05 -4.42; Rh 1.90 2.56 3.62; Rh -1.90 2.56 3.62; Rh 1.90 2.61 -3.63; Rh -1.90 2.61 -3.63; Rh -3.80 3.39 1.83; Rh -3.80 3.43 -1.83; Rh 3.80 -1.64 -3.62; Rh -3.80 -1.64 -3.62; Rh 3.80 -1.68 3.62; Rh -3.80 -1.68 3.62; Rh 0.00 1.70 5.29; Rh 0.00 1.75 -5.29; Rh -1.90 5.09 2.73; Rh 0.00 -4.20 -4.42; Rh 0.00 4.25 4.42; Rh 1.90 -2.50 -5.29; Rh -1.90 -2.50 -5.29; Rh 1.90 -2.55 5.29; Rh -1.90 -2.55 5.29; Rh 0.00 -0.80 -6.17; Rh 0.00 -0.85 6.17; Rh 3.80 -5.07 -1.83; Rh 3.80 -5.11 1.83; Rh 3.80 1.70 5.29; Rh -3.80 1.70 5.29; Rh 3.80 1.75 -5.29; Rh -3.80 1.75 -5.29; Rh -3.80 5.91 1.19; Rh 3.80 -4.20 -4.42; Rh -3.80 4.25 4.42; Rh 3.80 -4.25 4.42; Rh -3.80 4.30 -4.42; Rh 1.90 0.83 6.96; Rh -1.90 0.83 6.96; Rh 1.90 0.89 -6.96; Rh -1.90 0.89 -6.96; Rh 3.80 -0.80 -6.17; Rh -3.80 -0.80 -6.17; Rh 1.90 3.40 6.17; Rh -1.90 3.40 6.17; Rh 3.80 -0.85 6.17; Rh -3.80 -0.85 6.17; Rh -1.90 3.45 -6.17; Rh 0.00 -3.36 -6.96; Rh 0.00 -3.42 6.95; Rh 1.90 -5.05 -6.17; Rh 0.00 2.53 7.84; Rh 1.90 -1.67 -7.84; Rh -1.90 -1.67 -7.84; Rh 1.90 -1.72 7.84; Rh -1.90 -1.72 7.84; Rh 0.00 2.58 -7.84; Rh 3.80 -3.36 -6.96; Rh 3.80 -3.42 6.95; Rh 0.00 -0.02 8.71; Rh 0.00 0.04 -8.71; Rh 3.80 2.53 7.84; Rh -3.80 2.53 7.84; Rh -3.80 2.58 -7.84; Rh -3.80 5.08 6.95; Rh -3.80 5.14 -6.96; Rh 3.80 -0.02 8.71; Rh -3.80 -0.02 8.71; Rh 3.80 0.04 -8.71; Rh -3.80 0.04 -8.71; Rh 1.90 1.67 9.50; Rh -1.90 1.67 9.50; Rh 0.00 -2.53 -9.51; Rh 0.00 -2.58 9.50; Rh 1.90 1.72 -9.51; Rh -1.90 1.72 -9.51; Rh 1.90 -4.21 -8.71; Rh -1.90 4.23 8.71; Rh 1.90 -4.27 8.71; Rh -1.90 4.29 -8.71; Rh 3.80 -5.92 -7.84; Rh 3.80 -2.53 -9.51; Rh -3.80 -2.53 -9.51; Rh 3.80 -2.58 9.50; Rh 1.90 -0.80 -10.39; Rh -1.90 -0.80 -10.39; Rh 1.90 -0.86 10.39; Rh -1.90 -0.86 10.39; Rh 0.00 3.39 10.39; Rh 0.00 3.45 -10.39; Rh 0.00 0.84 11.29; Rh 0.00 0.89 -11.30; Rh -3.80 3.39 10.39; Rh -3.80 3.45 -10.39; Rh -3.80 5.91 9.50; Rh 1.90 -3.35 -11.30; Rh -1.90 -3.35 -11.30; Rh 3.80 0.84 11.29; Rh -3.80 0.84 11.29; Rh 1.90 -3.41 11.29; Rh 3.80 0.89 -11.30; Rh -3.80 0.89 -11.30; Rh 0.00 -1.62 -11.94; Rh 0.00 -1.69 11.94; Rh 3.80 -5.05 -10.39; Rh 3.80 -5.11 10.39; Rh 1.90 2.56 11.94; Rh -1.90 2.56 11.94; Rh 1.90 2.63 -11.94; Rh -1.90 2.63 -11.94; Rh -1.90 5.09 11.29; Rh 3.80 -1.62 -11.94; Rh -3.80 -1.62 -11.94; Rh 3.80 -1.69 11.94; Rh -3.80 -1.69 11.94; Rh 1.90 0.03 -13.12; Rh -1.90 0.03 -13.12; Rh 0.00 -4.21 -13.12; Rh 3.80 -4.21 -13.12; Rh -3.80 4.28 -13.12"}, "run_times": ["relaxations with the learned potential PET-MAD, which propose the guest's sites, 3 runs (108 to 150 atoms): 103 to 198 s each on 16 vCPUs (AMD EPYC).", "r²SCAN relaxation, 4 runs (108 to 109 atoms): 147 to 778 s each on 8 vCPUs (AMD EPYC, Intel Xeon).", "r²SCAN single point, with a search for lower electronic states, in the DFT code, 3 runs (108 to 151 atoms): 41 to 291 s each on one H100.", "r²SCAN single point, with a search for lower electronic states, in the DFT code, 7 runs (108 to 150 atoms): 638 to 2,116 s each on 16 vCPUs (AMD EPYC, Intel Xeon, Intel Xeon 6975P-C).", "PBEsol stresses of the perfect crystal, for its lattice, in the DFT code (1 atoms): 6 s on 16 vCPUs (AMD EPYC).", "PBEsol single point, with a search for lower electronic states, in the DFT code, 2 runs (108 atoms): 177 to 236 s each on 8 vCPUs (AMD EPYC).", "RPBE stresses of the perfect crystal, for its lattice, in the DFT code (1 atoms): 5 s on 16 vCPUs (AMD EPYC).", "RPBE single point, with a search for lower electronic states, in the DFT code, 2 runs (108 atoms): 353 to 491 s each on 8 vCPUs (AMD EPYC, Intel Xeon).", "r²SCAN relaxation (150 atoms): 12 s on one H200.", "r²SCAN relaxation, 8 runs (150 atoms): 156 to 451 s each on 16 vCPUs (AMD EPYC, Intel Xeon).", "r²SCAN single point, with a search for lower electronic states, in the DFT code, 2 runs (150 atoms): 70 to 302 s each on one H200.", "PBEsol single point, with a search for lower electronic states, in the DFT code, 4 runs (150 atoms): 27 to 40 s each on one H100.", "RPBE single point, with a search for lower electronic states, in the DFT code, 4 runs (150 atoms): 28 to 43 s each on one H100.", "r²SCAN relaxation, 3 runs (150 atoms): 49 to 59 s each on one H100.", "r²SCAN relaxation, 3 runs (150 to 151 atoms): 916 to 1,846 s each on 32 vCPUs (Intel Xeon 6975P-C, Intel Xeon Platinum 8488C)."]}